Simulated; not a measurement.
{"material": "Cmcm CaAg(001) on P6₃22 CaTa₄O₁₁(11-20)", "family": "metals on semiconductors and insulators", "design": {"substrate": "CaTa4O11", "film": "CaAg", "fit": 1}, "method": "One abrupt interface between two stoichiometric slabs in vacuum, at 0 K, with the film strained to the substrate. Indices are on the axes of each space group's standard setting. Each crystal was relaxed beforehand in r²SCAN+rVV10 in VASP. The learned potential PET-MAD ranked its faces and endings, and with D3 chose the arrangement, and but for magnetic metals and some other magnets set the film's thinning and inner displacements and each slab's far face, which DFT holds as they are. r²SCAN+rVV10 in our DFT code (PAW, 480 eV, dipole correction) relaxed up to 6 Å on each side of the interface, and the same atoms of each slab alone, for up to three pairs of endings. The values are those of the pair with the highest work of separation less the cost of its two cuts, which is the potential's less what the bare slabs gain in DFT. Band edges are those of the unstrained bulk crystals in HSE06, plus any spin–orbit shift from r²SCAN in VASP, lined up by the atoms' potentials in each slab's middle, and followed to the interface along any field there.", "check_against_measurements": {"summary": "The barriers were compared with published measurements on 249 pairs, whatever face was measured and with a pair's two barriers related by its measured gap, and were 0.45 eV off for electrons and 0.53 for holes (root mean square), with the largest misses on wide gaps. Their differences between two substrates under one metal beat predicting none, though for electrons only narrowly without the gaps of over 5 eV, but those between two metals on one substrate didn't: they were 0.44 eV off against 0.38, though 70% of those measured at 0.2 eV or more had the right sign. The works were compared with those of 62 pairs, mostly from liquid drops on ceramics or glass and then raised by 28% (the median by which the solid metals' calculated surface energies exceed their liquids' measured surface tensions), and were 0.76 J/m² too high on average, most of all on nitrides, SiC and diamond, and their differences were worse than predicting none (1.04 against 0.54 J/m²). The dipole is unchecked. Where two metals' barriers were calculated to differ by 0.65 eV or more, the measured difference was typically a third of that, so a ranking of metals is the calculation's, and may not hold in real contacts. The 25 electron barriers that were calculated at 0.6 eV or less, with 1.5 eV or more for holes, were 0.5 eV too low on average. About a fifth of the library was added after this comparison: most of its magnets, ordered alloys and semimetals, every crystal of over 24 atoms, and those with Pr, Nd or a noble gas. Eleven electron barriers with those metals, seven of them Cr's, were then 0.77 eV off, or 0.43 without Cr on BN, which was 2.2 eV too low. Three more were stopped unfinished.", "properties": {"electron barrier": {"bar": "missed, with an error in a change of substrate of 0.63 eV, against a bar of 0.40 and 1.31 for predicting no change", "least_change_taken_as_resolved": "0.65 eV"}, "hole barrier": {"bar": "missed, with an error in a change of substrate of 0.80 eV, against a bar of 0.40 and 1.71 for predicting no change", "least_change_taken_as_resolved": "0.8 eV"}}, "failed": {"a barrier's change between two metals on one substrate": "an error of 0.44 eV, against a bar of 0.40 and 0.38 for predicting no change", "work of separation": "an error in a change of 1.04 J/m², against a bar of 0.45 and 0.54 for predicting no change"}}, "known_limit": "Against measurements of liquid metals on crystals with a gap, this method's works of separation did worse than predicting no change. They are those of ideal, clean faces, and can be many times the measured ones, above all on diamond, SiC and nitrides.", "warnings": ["Only those faces of CaTa₄O₁₁ that have small cells were tried, so it may have one of lower energy.", "Nothing tests how far the two crystals would react in time, or whether this interface could be grown. Other faces, endings or oxygen contents can give very different values."], "caution": "Some of these results are doubtful; see the notes after them.", "substrate": {"formula": "CaTa4O11", "space_group": "P6_322", "lattice_lengths_A": [6.202, 6.202, 12.276], "face": "(11-20)", "cells_in_the_ending": 1, "outer_planes_before_relaxing": "Ta₂O₂, O₆ at 0.6 Å, Ta₃O₂ at 1.1 Å, O₄ at 1.4 Å (the cut goes through a plane of Ta₃O₄, and leaves it partly filled, with Ta₂O₂)", "on_the_relaxed_bare_face": "each element's outermost atom lies at a depth of 0.0 Å for O, 1.5 Å for Ta and 1.8 Å for Ca", "hse06_gap_eV": 4.95, "r2scan_rvv10_gap_without_spin_orbit_coupling_eV": 4.12, "spin_orbit_coupling_included": true, "bare_ionisation_energy_eV": 9.12, "bare_electron_affinity_eV": 4.16}, "film": {"formula": "CaAg", "space_group": "Cmcm", "lattice_lengths_A": [3.979, 11.276, 4.695], "face": "(001)", "cells_in_the_ending": 1, "outer_planes_before_relaxing": "CaAg, CaAg at 2.3 Å", "on_the_relaxed_bare_face": "each element's outermost atom lies at a depth of 0.0 Å for Ca and 0.1 Å for Ag", "note": "The lattice lengths are the unstrained crystal's, and the bare levels the strained film's.", "bare_work_function_eV": 3.17}, "fit": "6 cells of CaAg(001) on 1 of CaTa₄O₁₁(11-20), with [010] along [1-100], in 131.9 Å² and 252 atoms; the film is strained by +2.8% and −4.7% in the plane and +1.1% along its normal", "values": {"electron_barrier_eV": 0.69, "hole_barrier_eV": 4.26, "work_of_separation_J_per_m2": 1.74, "shortest_distance_across_A": 2.2, "interface_dipole_eV": -1.69}, "standard_errors": {}, "definitions": {"electron_barrier_eV": "The substrate's conduction edge less the Fermi level.", "hole_barrier_eV": "The Fermi level less the substrate's valence edge.", "work_of_separation_J_per_m2": "The energy to part the interface into two relaxed slabs, with the film still strained.", "shortest_distance_across_A": "The shortest distance between an atom of the substrate and one of the film.", "interface_dipole_eV": "How far joining raises the film's levels against the substrate's, from where a common vacuum level puts them."}, "search": ["the learned potential PET-MAD, with D3's dispersion, relaxed 48 placings of 3 pairs of endings, and has a work of separation of 1.76 J/m² for this one", "CaTa₄O₁₁ ends, before relaxing and in one cell of its face, in Ta₂O₂, O₆ at 0.6 Å, Ta₃O₂ at 1.1 Å, O₄ at 1.4 Å (the cut goes through a plane of Ta₃O₄, and leaves it partly filled, with Ta₂O₂)", "CaAg ends, before relaxing and in one cell of its face, in CaAg, CaAg at 2.3 Å"], "other_endings": ["in the same DFT with CaTa₄O₁₁ ending in TaO₄, Ca₂Ta₂O₄ at 0.9 Å, TaO₄ at 1.6 Å, Ta₂O₂ at 1.9 Å (the cut goes through a plane of Ta₃O₆, and leaves it partly filled, with TaO₄), which ranks 0.36 J/m² behind: electron barrier 0.52 eV, hole barrier 4.43 eV, dipole +0.16 eV and work of separation 1.37 J/m², with a bare ionisation energy of 7.44 eV for CaTa₄O₁₁ and Ca–O nearest across (its joined cell's furthest atom, of Ca, moved 1.58 Å; less sure, for a rearranged joined cell, a rearranged bare slab and the start of a reaction or of mixing)", "in the same DFT with CaTa₄O₁₁ ending in O₃, Ta₃O₂ at 0.5 Å, O₄ at 0.9 Å, Ca₂Ta₂O₄ at 1.5 Å (the cut goes through a plane of O₆, and leaves it partly filled, with O₃), which ranks 0.37 J/m² behind: electron barrier 0.87 eV, hole barrier 4.09 eV, dipole −0.70 eV and work of separation 1.48 J/m², with a bare ionisation energy of 7.96 eV for CaTa₄O₁₁ and Ca–O nearest across (its joined cell's furthest atom, of Ca, moved 1.42 Å; less sure, for a field in a slab, states deep in a bare slab's gap and a rearranged joined cell)"], "bonding": "shortest distance across 2.20 Å (Ca–O, the film's atom first); contacts within 1.17 times their covalent radii and 0.7 Å of both atoms' shortest: Ca–O 11.4 per nm² at 2.20–2.52 Å, Ag–O 0.8 per nm² at 2.33 Å, Ag–Ta 4.5 per nm² at 2.85–3.23 Å, Ca–Ta 0.8 per nm² at 3.27 Å", "structure": {"cell_A": [[10.743, 0.0, 0.0], [0.0, 12.276, 0.0], [0.0, 0.0, 43.2]], "symbols": "Ta O O O O Ca Ca Ta Ta O O O O O O O O Ta O O Ta Ta O O O O O O Ta Ta O O Ta O O O O Ca Ca Ta Ta O O O O O O O O Ta O O Ta Ta O O O O O O Ta Ta O O Ta O O O O Ca Ca Ta Ta O O O O O O O O Ta O O Ta Ta O O O O O O Ta Ta O O Ta O O O O Ca Ca Ta Ta O O O O O O O O Ta O O Ta Ta O O O O O O Ta Ta O O Ta O O O O Ca Ca Ta Ta O O O O O O O O Ta O O Ta Ta O O O O O O Ta Ta O O Ta O O O O Ca Ca Ta Ta O O O O O O O O Ta O O Ta Ta O O O O O O Ta Ta O O Ca Ag Ca Ag Ca Ag Ca Ag Ca Ag Ca Ag Ca Ag Ca Ag Ca Ag Ca Ag Ca Ag Ca Ag Ca Ag Ca Ag Ca Ag Ca Ag Ca Ag Ca Ag Ca Ag Ca Ag Ca Ag Ca Ag Ca Ag Ca Ag Ca Ag Ca Ag Ca Ag Ca Ag Ca Ag Ca Ag", "substrate_atoms": 192, "positions_from_the_learned_potential_A": [[5.38, 12.28, 7.56], [1.32, 6.94, 7.12], [9.41, 5.31, 7.13], [4.41, 1.65, 7.01], [6.34, 10.62, 7.01], [7.36, 3.24, 8.17], [3.39, 9.04, 8.18], [7.07, 9.26, 8.23], [3.68, 3.0, 8.23], [6.99, 0.91, 7.93], [3.77, 6.64, 8.15], [6.97, 5.64, 8.14], [3.75, 11.38, 7.94], [5.58, 8.25, 8.54], [5.16, 4.03, 8.54], [9.23, 0.0, 8.85], [1.51, 12.27, 8.86], [5.37, 6.14, 9.1], [8.46, 8.04, 8.25], [2.28, 4.22, 8.26], [8.94, 6.0, 8.65], [1.8, 6.28, 8.65], [1.95, 8.05, 9.54], [8.78, 4.23, 9.55], [0.0, 6.13, 9.44], [5.38, 12.27, 9.5], [3.38, 2.0, 9.72], [7.38, 10.27, 9.71], [7.48, 0.18, 9.95], [3.27, 12.1, 9.95], [7.63, 2.02, 10.17], [3.12, 10.26, 10.17], [10.74, 12.27, 10.03], [6.53, 6.73, 10.48], [4.23, 5.54, 10.49], [10.44, 1.91, 10.48], [0.31, 10.36, 10.47], [1.73, 3.03, 11.26], [9.02, 9.24, 11.27], [1.72, 9.14, 11.16], [9.02, 3.13, 11.17], [1.79, 0.45, 11.12], [8.95, 6.56, 11.02], [1.8, 5.72, 11.02], [8.95, 11.83, 11.12], [0.24, 8.09, 11.8], [10.5, 4.18, 11.8], [4.03, 12.24, 11.81], [6.71, 0.04, 11.81], [0.0, 6.14, 11.88], [3.08, 8.01, 12.04], [7.66, 4.26, 12.05], [3.42, 6.07, 12.19], [7.34, 6.2, 12.2], [7.48, 8.09, 12.64], [3.26, 4.19, 12.64], [5.37, 6.14, 12.63], [0.0, 0.0, 12.66], [8.72, 1.92, 12.68], [2.03, 10.36, 12.68], [1.93, 0.0, 13.08], [8.81, 0.0, 13.08], [2.32, 1.92, 13.19], [8.42, 10.36, 13.19], [5.37, 0.0, 13.32], [1.33, 6.14, 13.42], [9.41, 6.14, 13.42], [5.08, 1.92, 13.6], [5.66, 10.36, 13.6], [7.16, 3.07, 14.19], [3.58, 9.21, 14.19], [7.16, 9.21, 14.19], [3.58, 3.07, 14.19], [7.16, 0.43, 14.19], [3.58, 6.57, 14.19], [7.16, 5.71, 14.19], [3.58, 11.85, 14.19], [5.66, 8.05, 14.79], [5.08, 4.22, 14.79], [9.41, 0.0, 14.96], [1.33, 0.0, 14.96], [5.37, 6.14, 15.06], [8.42, 8.05, 15.19], [2.32, 4.22, 15.19], [8.81, 6.14, 15.31], [1.93, 6.14, 15.31], [2.03, 8.05, 15.7], [8.72, 4.22, 15.7], [0.0, 6.14, 15.73], [5.37, 0.0, 15.76], [3.35, 1.92, 15.79], [7.4, 10.36, 15.79], [7.3, 0.0, 16.18], [3.44, 0.0, 16.18], [7.69, 1.92, 16.29], [3.05, 10.36, 16.29], [0.0, 0.0, 16.42], [6.7, 6.14, 16.53], [4.04, 6.14, 16.53], [10.45, 1.92, 16.7], [0.29, 10.36, 16.7], [1.79, 3.07, 17.29], [8.95, 9.21, 17.29], [1.79, 9.21, 17.29], [8.95, 3.07, 17.29], [1.79, 0.43, 17.29], [8.95, 6.57, 17.29], [1.79, 5.71, 17.29], [8.95, 11.85, 17.29], [0.29, 8.05, 17.89], [10.45, 4.22, 17.89], [4.04, 0.0, 18.06], [6.7, 0.0, 18.06], [0.0, 6.14, 18.16], [3.05, 8.05, 18.29], [7.69, 4.22, 18.29], [3.44, 6.14, 18.41], [7.3, 6.14, 18.41], [7.4, 8.05, 18.8], [3.35, 4.22, 18.8], [5.37, 6.14, 18.83], [0.0, 0.0, 18.86], [8.72, 1.92, 18.89], [2.03, 10.36, 18.89], [1.93, 0.0, 19.28], [8.81, 0.0, 19.28], [2.32, 1.92, 19.39], [8.42, 10.36, 19.39], [5.37, 0.0, 19.52], [1.33, 6.14, 19.63], [9.41, 6.14, 19.63], [5.08, 1.92, 19.8], [5.66, 10.36, 19.8], [7.17, 3.06, 20.37], [3.58, 9.22, 20.35], [7.14, 9.2, 20.35], [3.58, 3.07, 20.35], [7.11, 0.37, 20.5], [3.56, 6.61, 20.38], [7.15, 5.68, 20.41], [3.64, 11.89, 20.5], [5.64, 8.07, 20.97], [5.06, 4.21, 20.98], [9.53, 0.08, 21.08], [1.44, 0.08, 21.23], [5.35, 6.14, 21.22], [8.39, 8.05, 21.4], [2.26, 4.19, 21.34], [8.79, 6.13, 21.47], [1.94, 6.12, 21.47], [1.97, 8.06, 21.93], [8.73, 4.25, 22.02], [10.7, 6.22, 21.96], [5.3, 0.02, 22.41], [3.36, 1.94, 22.03], [7.39, 10.38, 21.99], [7.19, 12.22, 22.54], [3.35, 0.07, 22.53], [7.55, 1.91, 22.61], [3.11, 10.38, 22.63], [10.74, 0.12, 22.53], [6.54, 6.1, 22.73], [3.86, 6.09, 22.63], [10.4, 2.02, 22.96], [0.38, 10.45, 22.91], [1.78, 3.05, 23.32], [9.03, 9.26, 23.28], [1.87, 9.19, 23.51], [8.69, 3.1, 23.64], [1.68, 0.56, 23.66], [8.85, 6.63, 23.55], [1.64, 5.51, 23.48], [9.04, 11.88, 23.44], [0.28, 8.1, 24.2], [10.18, 4.29, 24.63], [3.76, 0.04, 24.6], [6.95, 11.99, 24.49], [10.67, 6.15, 24.18], [3.1, 7.96, 24.48], [7.39, 4.19, 24.52], [3.34, 5.84, 24.52], [7.12, 6.45, 24.58], [6.81, 8.22, 24.81], [3.53, 3.98, 24.72], [5.19, 6.08, 25.13], [10.71, 12.22, 25.76], [8.77, 1.76, 25.07], [1.81, 10.28, 25.21], [2.07, 12.18, 25.62], [8.79, 11.97, 25.42], [1.93, 1.64, 26.4], [8.99, 10.1, 25.44], [4.76, 7.57, 36.19], [1.72, 7.58, 36.14], [2.35, 5.53, 33.89], [5.38, 5.52, 33.91], [4.67, 7.56, 31.57], [1.62, 7.59, 31.57], [2.33, 5.59, 29.44], [5.27, 5.51, 29.28], [4.77, 8.24, 26.1], [1.75, 6.88, 26.81], [10.13, 5.53, 36.19], [7.09, 5.53, 36.14], [7.72, 3.49, 33.89], [0.01, 3.48, 33.91], [10.05, 5.51, 31.57], [6.99, 5.55, 31.57], [7.67, 3.54, 29.42], [0.04, 3.52, 29.23], [9.86, 5.49, 27.18], [7.05, 5.96, 27.35], [4.76, 3.48, 36.19], [1.72, 3.49, 36.14], [2.35, 1.44, 33.89], [5.38, 1.43, 33.91], [4.67, 3.47, 31.57], [1.62, 3.5, 31.57], [2.42, 1.73, 28.69], [5.42, 1.34, 29.09], [5.53, 3.77, 25.82], [2.04, 4.23, 26.9], [10.13, 1.43, 36.19], [7.09, 1.44, 36.14], [7.72, 11.67, 33.89], [0.01, 11.66, 33.91], [10.05, 1.42, 31.57], [6.99, 1.46, 31.57], [7.88, 11.61, 29.26], [0.32, 11.54, 29.06], [10.5, 2.18, 26.41], [7.57, 1.47, 27.35], [4.76, 11.66, 36.19], [1.72, 11.67, 36.14], [2.35, 9.63, 33.89], [5.38, 9.62, 33.91], [4.67, 11.65, 31.57], [1.62, 11.69, 31.57], [2.39, 9.31, 29.32], [5.46, 9.67, 29.05], [5.45, 12.02, 26.06], [3.57, 11.48, 28.08], [10.13, 9.62, 36.19], [7.09, 9.63, 36.14], [7.72, 7.58, 33.89], [0.01, 7.57, 33.91], [10.05, 9.61, 31.57], [6.99, 9.64, 31.57], [7.76, 7.68, 29.49], [0.04, 7.63, 29.1], [0.09, 9.32, 26.38], [7.43, 9.54, 27.12]], "relaxed_positions_A": [[5.38, 12.28, 7.56], [1.32, 6.94, 7.12], [9.41, 5.31, 7.13], [4.41, 1.65, 7.01], [6.34, 10.62, 7.01], [7.36, 3.24, 8.17], [3.39, 9.04, 8.18], [7.07, 9.26, 8.23], [3.68, 3.0, 8.23], [6.99, 0.91, 7.93], [3.77, 6.64, 8.15], [6.97, 5.64, 8.14], [3.75, 11.38, 7.94], [5.58, 8.25, 8.54], [5.16, 4.03, 8.54], [9.23, 0.0, 8.85], [1.51, 12.27, 8.86], [5.37, 6.14, 9.1], [8.46, 8.04, 8.25], [2.28, 4.22, 8.26], [8.94, 6.0, 8.65], [1.8, 6.28, 8.65], [1.95, 8.05, 9.54], [8.78, 4.23, 9.55], [0.0, 6.13, 9.44], [5.38, 12.27, 9.5], [3.38, 2.0, 9.72], [7.38, 10.27, 9.71], [7.48, 0.18, 9.95], [3.27, 12.1, 9.95], [7.63, 2.02, 10.17], [3.12, 10.26, 10.17], [10.74, 12.27, 10.03], [6.53, 6.73, 10.48], [4.23, 5.54, 10.49], [10.44, 1.91, 10.48], [0.31, 10.36, 10.47], [1.73, 3.03, 11.26], [9.02, 9.24, 11.27], [1.72, 9.14, 11.16], [9.02, 3.13, 11.17], [1.79, 0.45, 11.12], [8.95, 6.56, 11.02], [1.8, 5.72, 11.02], [8.95, 11.83, 11.12], [0.24, 8.09, 11.8], [10.5, 4.18, 11.8], [4.03, 12.24, 11.81], [6.71, 0.04, 11.81], [0.0, 6.14, 11.88], [3.08, 8.01, 12.04], [7.66, 4.26, 12.05], [3.42, 6.07, 12.19], [7.34, 6.2, 12.2], [7.48, 8.09, 12.64], [3.26, 4.19, 12.64], [5.37, 6.14, 12.63], [0.0, 0.0, 12.66], [8.72, 1.92, 12.68], [2.03, 10.36, 12.68], [1.93, 0.0, 13.08], [8.81, 0.0, 13.08], [2.32, 1.92, 13.19], [8.42, 10.36, 13.19], [5.37, 0.0, 13.32], [1.33, 6.14, 13.42], [9.41, 6.14, 13.42], [5.08, 1.92, 13.6], [5.66, 10.36, 13.6], [7.16, 3.07, 14.19], [3.58, 9.21, 14.19], [7.16, 9.21, 14.19], [3.58, 3.07, 14.19], [7.16, 0.43, 14.19], [3.58, 6.57, 14.19], [7.16, 5.71, 14.19], [3.58, 11.85, 14.19], [5.66, 8.05, 14.79], [5.08, 4.22, 14.79], [9.41, 0.0, 14.96], [1.33, 0.0, 14.96], [5.37, 6.14, 15.06], [8.42, 8.05, 15.19], [2.32, 4.22, 15.19], [8.81, 6.14, 15.31], [1.93, 6.14, 15.31], [2.03, 8.05, 15.7], [8.72, 4.22, 15.7], [0.0, 6.14, 15.73], [5.37, 0.0, 15.76], [3.35, 1.92, 15.79], [7.4, 10.36, 15.79], [7.3, 0.0, 16.18], [3.44, 0.0, 16.18], [7.69, 1.92, 16.29], [3.05, 10.36, 16.29], [0.0, 0.0, 16.42], [6.7, 6.14, 16.53], [4.04, 6.14, 16.53], [10.45, 1.92, 16.7], [0.29, 10.36, 16.7], [1.79, 3.07, 17.29], [8.95, 9.21, 17.29], [1.79, 9.21, 17.29], [8.95, 3.07, 17.29], [1.79, 0.43, 17.29], [8.95, 6.57, 17.29], [1.79, 5.71, 17.29], [8.95, 11.85, 17.29], [0.29, 8.05, 17.89], [10.45, 4.22, 17.89], [4.04, 0.0, 18.06], [6.7, 0.0, 18.06], [0.0, 6.14, 18.16], [3.05, 8.05, 18.29], [7.69, 4.22, 18.29], [3.44, 6.14, 18.41], [7.3, 6.14, 18.41], [7.4, 8.05, 18.8], [3.35, 4.22, 18.8], [5.37, 6.14, 18.83], [0.0, 0.0, 18.86], [8.72, 1.92, 18.89], [2.03, 10.36, 18.89], [1.93, 0.0, 19.28], [8.81, 0.0, 19.28], [2.32, 1.92, 19.39], [8.42, 10.36, 19.39], [5.37, 0.0, 19.52], [1.33, 6.14, 19.63], [9.41, 6.14, 19.63], [5.08, 1.92, 19.8], [5.66, 10.36, 19.8], [7.15, 3.05, 20.4], [3.58, 9.23, 20.42], [7.17, 9.21, 20.39], [3.57, 3.08, 20.4], [7.12, 0.37, 20.47], [3.57, 6.6, 20.38], [7.16, 5.68, 20.37], [3.63, 11.89, 20.47], [5.66, 8.06, 20.98], [5.07, 4.21, 20.99], [9.49, -0.0, 21.06], [1.4, -0.02, 21.17], [5.37, 6.14, 21.26], [8.42, 8.04, 21.38], [2.3, 4.22, 21.4], [8.78, 6.1, 21.49], [1.94, 6.16, 21.51], [2.0, 8.06, 21.98], [8.74, 4.2, 21.89], [10.73, 6.14, 21.93], [5.31, 0.01, 22.35], [3.31, 1.91, 22.02], [7.4, 10.37, 22.0], [7.21, 12.24, 22.54], [3.37, 0.04, 22.55], [7.58, 1.88, 22.57], [3.11, 10.38, 22.63], [10.74, -0.0, 22.51], [6.72, 6.11, 22.67], [3.97, 6.14, 22.67], [10.41, 1.92, 22.83], [0.36, 10.38, 22.95], [1.72, 3.05, 23.45], [8.98, 9.2, 23.4], [1.91, 9.18, 23.63], [8.86, 3.06, 23.54], [1.64, 0.48, 23.61], [8.95, 6.63, 23.5], [1.74, 5.65, 23.52], [9.03, 11.88, 23.45], [0.37, 8.06, 24.32], [10.35, 4.18, 24.24], [3.79, 0.12, 24.53], [6.9, 12.07, 24.48], [10.7, 6.15, 24.25], [3.21, 8.01, 24.53], [7.55, 4.18, 24.44], [3.43, 5.85, 24.58], [7.31, 6.34, 24.62], [7.02, 8.14, 24.85], [3.55, 4.0, 24.72], [5.33, 6.01, 25.07], [10.71, 12.22, 25.87], [8.89, 1.79, 25.03], [1.89, 10.37, 25.21], [2.02, 12.36, 25.6], [8.74, 12.05, 25.44], [1.85, 1.91, 26.05], [9.01, 10.19, 25.48], [4.74, 7.73, 36.27], [1.69, 7.74, 36.22], [2.33, 5.69, 33.97], [5.36, 5.68, 33.98], [4.65, 7.72, 31.64], [1.59, 7.75, 31.64], [2.26, 5.82, 29.42], [5.21, 5.6, 29.43], [5.01, 8.16, 26.09], [2.0, 7.39, 26.99], [10.11, 5.68, 36.27], [7.06, 5.69, 36.22], [7.7, 3.65, 33.97], [-0.01, 3.64, 33.98], [10.02, 5.67, 31.64], [6.96, 5.7, 31.64], [7.66, 3.6, 29.43], [0.09, 3.69, 29.25], [9.77, 5.96, 27.38], [6.88, 5.79, 27.39], [4.74, 3.64, 36.27], [1.69, 3.65, 36.22], [2.33, 1.6, 33.97], [5.36, 1.59, 33.98], [4.65, 3.63, 31.64], [1.59, 3.66, 31.64], [2.72, 2.39, 28.18], [5.41, 1.38, 29.19], [5.65, 3.64, 25.53], [1.57, 4.79, 26.7], [10.11, 1.59, 36.27], [7.06, 1.6, 36.22], [7.7, 11.83, 33.97], [-0.01, 11.82, 33.98], [10.02, 1.58, 31.64], [6.96, 1.61, 31.64], [7.98, 11.78, 29.3], [0.59, 12.11, 29.06], [10.42, 2.22, 26.62], [7.38, 1.51, 27.28], [4.74, 11.82, 36.27], [1.69, 11.83, 36.22], [2.33, 9.78, 33.97], [5.36, 9.77, 33.98], [4.65, 11.81, 31.64], [1.59, 11.84, 31.64], [2.46, 9.55, 29.37], [5.43, 10.08, 29.01], [5.37, 11.94, 26.05], [3.35, 11.9, 28.16], [10.11, 9.77, 36.27], [7.06, 9.78, 36.22], [7.7, 7.74, 33.97], [-0.01, 7.73, 33.98], [10.02, 9.76, 31.64], [6.96, 9.8, 31.64], [7.57, 7.84, 29.48], [-0.02, 7.98, 29.25], [0.14, 9.81, 26.57], [7.46, 9.74, 27.15]], "largest_force_eV_per_A": 0.17}, "notes_on_the_results": {"warnings": ["CaTa₄O₁₁'s bare levels, and so the dipole, are those of its partly filled plane, and may be far from a real surface's. So may the line-up, where the crystals hardly bond.", "The joined cell has rearranged, moving an atom of Ag in CaAg by 2.2 Å, and another search could end elsewhere.", "The crystals have begun to react or mix, and the values include that. These atoms have lost at least half of their shortest bonds to their own crystal, and are bonded to the other: 1 Ca of CaAg (from Ag to O).", "Alone, the slab of CaTa₄O₁₁ has rearranged, moving an atom of O by 1.7 Å. Its bare levels are that slab's, and the work is measured against it."]}, "run_times": ["structure search with the learned potential PET-MAD and D3 (252 atoms): 1,109 s on 16 vCPUs (Intel Xeon).", "r²SCAN+rVV10 potentials and edges of a bulk crystal in our DFT code (32 atoms): 14 s on 16 vCPUs (AMD EPYC).", "HSE06 band edges of a bulk crystal in our DFT code (32 atoms): 20 s on 60 vCPUs (AMD EPYC).", "r²SCAN+rVV10 relaxation of a slab in our DFT code, 7 runs (192 to 252 atoms): 189 to 3,680 s each on 16 vCPUs (AMD EPYC, Intel Xeon).", "r²SCAN+rVV10 single point of a slab in our DFT code, 6 runs (192 to 252 atoms): 176 to 662 s each on 60 vCPUs (Intel Xeon).", "r²SCAN+rVV10 relaxation of a slab in our DFT code (60 atoms): 301 s on 16 vCPUs (Intel Xeon).", "r²SCAN+rVV10 single point of a slab in our DFT code (60 atoms): 429 s on 16 vCPUs (Intel Xeon)."]}